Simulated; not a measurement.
{"formula": "AlTiVO6", "space_group": "P4_2nm", "property": "orbital make-up of the electronic states", "method": {"name": "r²SCAN, with Löwdin's projections of the states", "program": "our DFT code", "known_error": "In our tests on 61 crystals, our DFT code and VASP agreed within 0.05 eV on a centre and 1 point on a share nine times in ten, but another choice of orbitals often changes a share by 10 to 60% of itself, and typically moves a centre by 0.1 eV, or by 0.3 for an early metal's d and 0.7 for a metal's p."}, "notes": ["Our DFT code projects the states on free atoms' orbitals, made orthogonal by Löwdin's method, and our own script averages over energy, so counts and shares are approximate.", "A shell's centre is the mean energy of the middle 80% of its filled states, over all its element's atoms, and its marks are the means around their 10% and 90% points. Its count includes its share of the bonds, so a formally empty shell has one too.", "What a shell has below the lowest energy that is counted, as in the 2s bands of N, O and F, is left out, so its count can be short.", "Energies are from the valence-band top, and states are counted down to −12 eV. A shell may have gaps between its marks, so its centre is a mean and needn't be a level. Weight in a distant band can pull a mark far out, and the centre too.", "The shares of the highest filled and the lowest empty state are means over any states that are degenerate with them. Those within 0.3 eV can differ, since a flatter band nearby can outweigh that state.", "The rest of the states lies in shells that aren't named, such as most elements' outer s, or in no orbital, as between the atoms. Most metals' empty p shells aren't projected on, so their neighbours' counts and shares take in part of that weight.", "The remaining notes are on the crystal's structure and ground state.", "The gap in r²SCAN is typically 20 to 30% too narrow, by our tests."], "structure": {"cell": {"a": 4.503, "c": 8.572}, "sites": [["Al", "2a", 0, 0, 0], ["Ti", "2a", 0, 0, 0.3281], ["V", "2a", 0, 0, 0.6637], ["O", "4c", 0.1987, 0.1987, 0.1665], ["O", "4c", 0.1911, 0.1911, 0.8356], ["O", "4c", 0.1971, 0.1971, 0.5141]], "relaxed_in": "r²SCAN", "starting_structure": "a guess, made by putting other elements into a known structure and scaling its cell"}, "values": {"filled_shells": {"Al 3p": {"electrons_per_atom": 0.6, "centre_eV": -4.63, "lower_mark_eV": -5.9, "upper_mark_eV": -2.2}, "Ti 3d": {"electrons_per_atom": 1.9, "centre_eV": -3.78, "lower_mark_eV": -5.8, "upper_mark_eV": -1.7}, "V 3d": {"electrons_per_atom": 2.8, "centre_eV": -4.26, "lower_mark_eV": -6.0, "upper_mark_eV": -1.9}, "O 2p": {"electrons_per_atom": 4.9, "centre_eV": -3.11, "lower_mark_eV": -5.6, "upper_mark_eV": -1.1}}, "shares_within_0.3_eV_of_the_valence_band_top_percent": {"O 2p": 96, "V 3d": 2, "Ti 3d": 1, "the rest": 1}, "shares_within_0.3_eV_of_the_conduction_band_bottom_percent": {"V 3d": 70, "O 2p": 18, "Ti 3d": 9, "Al 3p": 1, "the rest": 2}, "shares_of_the_highest_filled_state_percent": {"O 2p": 95, "V 3d": 3, "Ti 3d": 1, "the rest": 1}, "shares_of_the_lowest_empty_state_percent": {"V 3d": 69, "Ti 3d": 16, "O 2p": 13, "the rest": 1}}, "ground_state": {"method": "r²SCAN", "program": "our DFT code", "energy_above_hull_meV_per_atom": 76, "magnetic_order": "none"}, "run_times": {"this_property": ["Our DFT code, r²SCAN single point with density of states (18 atoms, 108 k-points, 1,008-point k-mesh for the density of states): 27 s on 16 vCPUs (AMD EPYC)."]}}